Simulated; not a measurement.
{"formula": "La2GeWO8", "space_group": "I-4", "property": "phonon spectrum", "method": {"name": "harmonic phonons by finite displacements in r²SCAN", "program": "Our DFT code for the forces and phonopy 4.13 for the interpolation, with our own scripts for the force constants and sums", "known_error": "In our tests of r²SCAN, 11 of 136 crystals with a measured structure had an imaginary mode, and in 7 crystals whose lowest mode was at 20i to 73i cm⁻¹, VASP's lay within 9 cm⁻¹ of it."}, "notes": ["The force constants are from frozen waves at 4 distinct wavevectors, on a superlattice that is at least 10 Å across.", "The LO–TO splitting is from Born charges and ε∞ found by perturbation theory in our DFT code with r²SCAN.", "The zone's boundary is listed only where a wave doubles the cell.", "The dispersion's lines are in the reciprocal axes of the conventional cell, and run from Γ up to the wave that doubles the primitive cell. A point with * is interpolated, which is least sure for the lowest branches, and can make a real mode imaginary. At ζ = 0 the longitudinal modes have their shift for that direction.", "A negative frequency is an imaginary one.", "Wavevectors q are in the reciprocal axes of the conventional cell.", "The values leave out spin–orbit coupling.", "The remaining notes are on the crystal's structure and ground state.", "In a wide-gap oxide of Ti, V, Nb, Ta, Mo or W, the gap in r²SCAN is typically 0 to 15% below the measured edge of absorption, by our tests."], "caution": "Some of these results are doubtful; see the notes after them.", "values": {"has_imaginary_modes": true, "most_imaginary_frequency_cm-1": -55, "most_imaginary_at": "q = (1/2, 0, 1/2)", "highest_frequency_cm-1": 932, "optical_frequencies_at_gamma_cm-1": [49, 101, 101, 130, 130, 150, 150, 164, 177, 208, 208, 220, 260, 263, 278, 278, 324, 336, 336, 340, 404, 404, 411, 428, 473, 640, 647, 647, 720, 782, 782, 808, 932], "frequencies_at_zone_boundary_cm-1": {"q = (1/2, 0, 1/2)": [-55, 87, 91, 100, 104, 124, 129, 142, 151, 163, 173, 188, 201, 208, 220, 238, 257, 282, 294, 315, 342, 362, 372, 393, 411, 416, 427, 450, 640, 654, 666, 719, 793, 806, 866, 931], "q = (0, 0, 1)": [33, 46, 46, 82, 82, 118, 118, 139, 149, 158, 158, 182, 207, 207, 220, 236, 253, 253, 326, 330, 355, 355, 380, 392, 401, 401, 448, 477, 648, 648, 699, 718, 783, 783, 864, 930], "q = (1/2, 1/2, 0)": [49, 71, 80, 96, 105, 116, 131, 133, 158, 164, 177, 180, 197, 205, 227, 237, 256, 275, 298, 316, 334, 365, 382, 395, 413, 420, 425, 428, 647, 649, 678, 712, 803, 815, 836, 930]}, "dispersion_cm-1": {"(ζ, 0, 0)": {"ζ = 0": [0, 0, 0, 49, 101, 105, 130, 136, 150, 164, 177, 180, 208, 220, 234, 260, 263, 278, 280, 324, 336, 340, 390, 404, 407, 411, 428, 473, 640, 647, 679, 720, 782, 808, 876, 932], "ζ = 1/2*": [-46, 76, 87, 104, 112, 124, 133, 141, 152, 160, 168, 190, 199, 214, 225, 239, 244, 269, 305, 324, 346, 357, 374, 389, 411, 417, 426, 450, 641, 653, 668, 719, 790, 809, 866, 931], "ζ = 7/12*": [-49, 84, 86, 96, 114, 117, 131, 138, 156, 159, 173, 184, 198, 213, 224, 238, 249, 265, 303, 325, 350, 360, 377, 388, 411, 415, 428, 451, 642, 654, 666, 719, 789, 813, 862, 931], "ζ = 1": [33, 46, 46, 82, 82, 118, 118, 139, 149, 158, 158, 182, 207, 207, 220, 236, 253, 253, 326, 330, 355, 355, 380, 392, 401, 401, 448, 477, 648, 648, 699, 718, 783, 783, 864, 930]}, "(ζ, ζ, 0)": {"ζ = 0": [0, 0, 0, 49, 101, 105, 130, 136, 150, 164, 177, 180, 208, 220, 234, 260, 263, 278, 280, 324, 336, 340, 390, 404, 407, 411, 428, 473, 640, 647, 679, 720, 782, 808, 876, 932], "ζ = 1/6*": [-13, 35, 60, 80, 104, 114, 129, 139, 144, 163, 181, 200, 205, 214, 227, 240, 256, 286, 289, 317, 329, 353, 386, 401, 409, 412, 425, 463, 640, 651, 675, 720, 787, 806, 872, 932], "ζ = 1/4*": [6, 52, 74, 102, 104, 116, 130, 139, 142, 162, 182, 196, 209, 215, 224, 232, 251, 286, 295, 315, 326, 362, 380, 397, 410, 415, 423, 453, 642, 653, 672, 719, 792, 805, 865, 931], "ζ = 1/2": [49, 71, 80, 96, 105, 116, 131, 133, 158, 164, 177, 180, 197, 205, 227, 237, 256, 275, 298, 316, 334, 365, 382, 395, 413, 420, 425, 428, 647, 649, 678, 712, 803, 815, 836, 930]}, "(0, 0, ζ)": {"ζ = 0": [0, 0, 0, 52, 101, 101, 130, 130, 150, 150, 176, 206, 208, 208, 220, 260, 278, 278, 301, 324, 336, 336, 344, 404, 404, 417, 473, 477, 647, 647, 681, 720, 782, 782, 864, 932], "ζ = 1/2*": [30, 30, 40, 83, 94, 94, 122, 122, 154, 154, 174, 190, 209, 209, 220, 249, 263, 263, 310, 341, 347, 347, 347, 402, 402, 412, 458, 479, 648, 648, 690, 719, 782, 782, 864, 931], "ζ = 1": [33, 46, 46, 82, 82, 118, 118, 139, 149, 158, 158, 182, 207, 207, 220, 236, 253, 253, 326, 330, 355, 355, 380, 392, 401, 401, 448, 477, 648, 648, 699, 718, 783, 783, 864, 930]}}, "density_of_states": {"bin_width_cm-1": 50, "percent_of_modes": [2, 7, 12, 12, 10, 7, 6, 8, 10, 2, 0, 0, 3, 5, 3, 3, 3, 2, 3], "percent_imaginary": 1.8}, "mean_frequency_cm-1": null, "zero_point_energy_meV_per_atom": null, "vibrational_entropy_J_per_K_mol_atoms": null, "isochoric_heat_capacity_J_per_K_mol_atoms": null}, "structure": {"cell": {"a": 5.301, "c": 11.676}, "sites": [["La", "2a", 0, 0, 0], ["La", "2c", 0, 0.5, 0.25], ["Ge", "2b", 0, 0, 0.5], ["W", "2d", 0, 0.5, 0.75], ["O", "8g", 0.1419, 0.2506, 0.8301], ["O", "8g", 0.153, 0.7652, 0.4156]], "relaxed_in": "r²SCAN", "starting_structure": "a guess, made by putting other elements into another crystal's structure, and relaxing or resizing it with learned potentials"}, "ground_state": {"method": "r²SCAN", "program": "our DFT code", "energy_above_hull_meV_per_atom": 0, "magnetic_order": "none"}, "notes_on_the_results": {"notes": ["There are imaginary modes at 1 of the 4 wavevectors that were calculated. The lowest calculated mode is 55i cm⁻¹ at q = (1/2, 0, 1/2). It has 53% of its kinetic energy on W, 31% on O and 11% on La. O moves furthest. So the crystal would distort at 0 K, unless zero-point motion prevents it. Heat can make such a structure stable, which harmonic phonons can't show.", "The optical frequencies at Γ are without the shift of the longitudinal modes, which takes none above the highest.", "The sums over the modes don't count as values, since they need every mode to be real. With every imaginary mode, which is 1.8% of all, taken as a real one of the same size, the sums over the zone give a mean frequency of 353 cm⁻¹, a zero-point energy of 65.6 meV per atom, and at 298 K an entropy of 22.3 and a heat capacity of 19.1 J/(K·mol of atoms). The lowest gap in the spectrum runs from 479 to 638 cm⁻¹."]}, "run_times": {"this_property": ["Our DFT code, r²SCAN single point, 85 runs: from 13 s (12 atoms, 72 k-points) to 46 s (24 atoms, 36 k-points) on 4 vCPUs (AMD EPYC), summing to 46 min.", "Our DFT code, r²SCAN DFPT permittivity and Born charges with their ground state (12 atoms, 75 k-points, further k-points of its own for the field's response): 12 s on 16 vCPUs (AMD EPYC).", "phonopy, phonon spectrum and thermal properties from given force constants (12 atoms): 7 s on 4 vCPUs (AMD EPYC).", "phonopy, phonon density of states from given force constants (12 atoms): 4 s on 4 vCPUs (AMD EPYC).", "phonopy, phonon dispersion from given force constants (12 atoms): 2 s on 4 vCPUs (AMD EPYC).", "Together these used 3.2 vCPU-hours."]}}